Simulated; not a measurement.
{"property": "local vibrational modes of a defect", "host": "monoclinic ZrO₂", "formula": "ZrO2", "defect": "C on a site of O paired with N on a site of O", "symbol": "C_O–N_O", "charge": "+1", "space_group_of_the_host": "P2_1/c", "series": ["Local modes of C on a site of O paired with another defect, in monoclinic ZrO₂", "Local modes of C_O–N_O in monoclinic ZrO₂, by charge", "Local modes of C_O–N_O(+1) across hosts"], "method": "Every value is calculated by DFT, and not measured, in the plane-wave PAW program VASP 6.6.1, and is in the meta-GGA r²SCAN unless it's under another method's name. The cell has 72 sites, on the lattice of r²SCAN in our DFT code, with one mean-value k-point, a cutoff of 500 eV and the PAW files C_GW_new, N_GW_new, O_GW_new and Zr_sv_GW. Its charge has a uniform background, and its forces no correction for that. Each run began with a rough one in PBEsol, from neutral atoms, whose mismatch in charge can set off a BRMIX warning there. The form and spin that it starts from were the lowest at this charge in HSE06, in a search of many sites, shapes and spins in our DFT code, on an earlier build, in which this charge is stable for some Fermi levels. That leaves out states whose carrier spreads into the host's bands. Such a search misses a lower form in about 4% of cases. r²SCAN relaxed that start, and moved each light atom (N#2 and C#1) by ±0.02 Å along three axes. The other force constants began as the perfect supercell's in r²SCAN, with guessed springs for new bonds. Those that a local mode needs were then calculated, by further moves along it, until at least 95% of it lay along calculated moves. That analysis is by our own code. To compare methods, the screened hybrid HSE06 and the GGAs PBEsol and RPBE were each set to relax the defect in that cell, and to move it there along the highest of those modes, up to three (only the highest of a degenerate set), allowing for a small change in their shape. All keep that one lattice. Each method's own would change its values. There is no dispersion term, spin–orbit coupling, temperature or zero-point expansion of the lattice.", "lab_check": "For modes of heavier atoms, r²SCAN passed a check against 45 measured lines in semiconductors, with none in an oxide. It found no mode for one. Its harmonic values of the rest were 2.0% off on average and 9% at worst, and its changes between defects in one host were 8% off, with the right sign in 269 of the 270 that were over 3%. HSE06 was about 2% off, and PBEsol and RPBE 3 to 4% too low. Over both H and heavier atoms, 45 isotope shifts were 4.6% off. Most of the measured lines were read in abstracts, reviews and tables, and no mode in a gap of the host's bands was among them.", "known_error": "In 95 defects in oxides, nitrides and other crystals with wide gaps, a cell of about twice this size changed local modes by 0.5% on average and 2.6% at most, but for one that relaxed otherwise. A 2×2×2 k-mesh changed those of about 120 defects by 0.2% on average and 3% at most. Harder PAW files at 950 eV changed 115 defects' modes by 0.5% on average and 7% at most. Moving every atom changed three defects' by at most 0.2%. A mode near a band's edge can count as local in one cell and not in another, and one can be missed if it's weakly localised, above all in a gap, or if it lies mostly on a displaced neighbour. Under 1,000 cm⁻¹ HSE06's values, which come from its forces, are now and then rough. ", "definitions": "A local mode here lies outside the perfect crystal's phonon bands (over 1% above their top, or in a gap and 2.5% clear of them), and has at least 30% of its kinetic energy on the light atoms and their neighbours. The defect's other atoms may have modes of their own, which are given apart, and only where they were calculated and lie over 2% above the bands. The point group is that of the atoms within about 3 Å of the defect, to 0.05 Å. Modes that it makes degenerate are given as one, at their mean, since the cell's shape and its k-points can split them, and can lower the point group too. Wavenumbers are harmonic unless they're called anharmonic, and are for each element's commonest isotope. Whether a mode shows in infrared absorption or Raman scattering isn't calculated. A light atom's force constants and own wavenumbers are with every other atom held, along its three principal axes, and aren't lines of a spectrum. Its quartiles are those of the wavenumbers among which its kinetic energy along that axis is shared once all atoms move. Inside the host's bands these are rough, since they rest mostly on the perfect crystal's force constants, and are no sharp lines. A small v is a vacancy.", "structure_in_r²SCAN": {"shape": "One C lies between the sites, with 1 N at 1.28 Å, 4 Zr at 2.34 to 2.83 Å and 6 O at 2.56 to 2.97 Å. One N lies 0.82 Å from a 3-fold site of O, with 1 C at 1.28 Å, 3 Zr at 2.15 to 2.69 Å and 4 O at 2.66 to 2.75 Å. A 3-fold site of O is empty, 1.12 Å from the C and 2.16 Å from the N. Those two atoms are 1.28 Å apart.", "point_group": "C1", "atoms_Å": {"C#1": "0.000 0.000 0.000", "N#2": "-0.460 -1.168 -0.227", "Zr#3": "-2.264 -0.284 0.542", "Zr#4": "0.971 -2.989 0.065", "Zr#5": "0.863 2.177 0.000", "Zr#6": "-1.663 -2.540 -2.197", "Zr#7": "0.436 0.000 2.796", "Zr#8": "1.298 0.069 -2.515"}, "largest_force_left_eV/Å": 0.008}, "electrons_in_r²SCAN": {"net_spin_μB": 0, "least_gap_within_one_spin_at_the_k_point_eV": 1.34, "energies_of_other_net_spins_above_it_unrelaxed_eV": {"2 μB": 0.88}}, "top_of_the_host's_phonon_bands_in_r²SCAN": "806 cm⁻¹, from the force constants of a perfect cell of 144 sites. Those lack the long-range field of the longest longitudinal optical waves, which may lie higher, or in a gap. Without that field a gap among the optical bands can also close, and a mode in it then isn't listed.", "local_modes": [{"r²SCAN_wavenumber_cm⁻¹": 1506, "degeneracy": 1, "lies": "87% above the host's phonon bands", "motion": "It mainly stretches N#2–C#1.", "shares_of_its_kinetic_energy": {"C#1": 0.56, "N#2": 0.43}, "moves_for_a_longest_of_1": {"C#1": "0.40 0.90 0.16", "N#2": "-0.25 -0.75 -0.16"}, "changes_of_bonds_with_those_moves": {"C#1–N#2": 1.81, "N#2–Zr#3": 0.17, "N#2–Zr#4": -0.41, "N#2–Zr#6": -0.61, "C#1–Zr#5": -0.99, "C#1–Zr#3": 0.47, "C#1–Zr#7": -0.22}, "isotopes_in_r²SCAN": [{"change": "¹⁵N in place of ¹⁴N at N#2", "wavenumber_cm⁻¹": 1484, "shift_cm⁻¹": -21.7}, {"change": "¹³C in place of ¹²C at C#1", "wavenumber_cm⁻¹": 1473, "shift_cm⁻¹": -33.1}], "by_method_cm⁻¹": {"r²SCAN": 1506, "HSE06": 1550, "PBEsol": 1498, "RPBE": 1478}, "methods'_range_as_%_of_their_mean": 4.7}], "light_atoms_in_r²SCAN": [{"atom": "N#2", "neighbours_Å": {"C#1": 1.276, "Zr#3": 2.152, "Zr#4": 2.334, "Zr#6": 2.685}, "principal_axes": [{"axis": "-0.27 -0.94 -0.21", "force_constant_eV/Å²": 53.8, "own_wavenumber_cm⁻¹": 1023, "quartiles_cm⁻¹": [300, 480, 1510]}, {"axis": "-0.94 0.21 0.26", "force_constant_eV/Å²": 14.9, "own_wavenumber_cm⁻¹": 537, "quartiles_cm⁻¹": [480, 560, 590]}, {"axis": "0.20 -0.27 0.94", "force_constant_eV/Å²": 7.43, "own_wavenumber_cm⁻¹": 380, "quartiles_cm⁻¹": [250, 370, 460]}]}, {"atom": "C#1", "neighbours_Å": {"N#2": 1.276, "Zr#5": 2.341, "Zr#3": 2.346, "Zr#7": 2.829, "Zr#8": 2.831}, "principal_axes": [{"axis": "-0.43 -0.89 -0.15", "force_constant_eV/Å²": 59.0, "own_wavenumber_cm⁻¹": 1156, "quartiles_cm⁻¹": [320, 1510, 1510]}, {"axis": "-0.88 0.37 0.30", "force_constant_eV/Å²": 9.88, "own_wavenumber_cm⁻¹": 473, "quartiles_cm⁻¹": [380, 470, 570]}, {"axis": "0.21 -0.26 0.94", "force_constant_eV/Å²": 8.29, "own_wavenumber_cm⁻¹": 433, "quartiles_cm⁻¹": [340, 450, 500]}]}], "bonds_by_method_Å": {"C#1–N#2": {"r²SCAN": 1.276, "HSE06": 1.271, "PBEsol": 1.279, "RPBE": 1.286}}, "host_crystal": {"primitive_cell_Å": ["5.1534 0.0000 -0.0098", "0.0000 5.2249 0.0000", "-0.8617 0.0000 5.2606"], "supercell_matrices": {"72 sites": [[-1, 1, 1], [-1, -1, 1], [1, 0, 2]]}}, "run_times": ["r²SCAN relaxation, force constants and local modes, in VASP, in the small cell (72 atoms): 1,620 s on 16 vCPUs (AMD EPYC).", "HSE06 relaxation and displacements, in VASP, in the small cell (72 atoms): 1,987 s on 32 vCPUs (AMD EPYC).", "PBEsol relaxation and displacements, in VASP, in the small cell (72 atoms): 339 s on 16 vCPUs (AMD EPYC).", "RPBE relaxation and displacements, in VASP, in the small cell (72 atoms): 585 s on 16 vCPUs (AMD EPYC).", "r²SCAN single point at another spin, in VASP, in the small cell (72 atoms): 198 s on 16 vCPUs (AMD EPYC)."]}